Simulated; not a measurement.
{"material": "Fd-3m MgSc₂S₄(110) on Cmcm Ta₃N₅(001)", "family": "junctions of semiconductors and insulators", "design": {"substrate": "Ta3N5", "film": "MgSc2S4", "fit": 1}, "method": "One abrupt interface between two stoichiometric slabs in vacuum, at 0 K, with the film strained to the substrate. Indices are on the axes of each space group's standard setting. Each crystal was relaxed beforehand in r²SCAN+rVV10 in VASP. The learned potential PET-MAD ranked its faces and endings, and with D3 chose the arrangement, and but for magnetic metals and some other magnets set the film's thinning and inner displacements and each slab's far face, which DFT holds as they are. r²SCAN+rVV10 in our DFT code (PAW, 480 eV, dipole correction) relaxed up to 6 Å on each side of the interface, and the same atoms of each slab alone, for up to three pairs of endings. The values are those of the pair with the highest work of separation less the cost of its two cuts, which is the potential's less what the bare slabs gain in DFT. Band edges are those of the unstrained bulk crystals in HSE06, plus any spin–orbit shift from r²SCAN in VASP, lined up by the atoms' potentials in each slab's middle, and followed to the interface along any field there.", "check_against_measurements": {"summary": "The valence offsets were compared with published measurements on 103 pairs, whatever face was measured, and the conduction offsets on 40, many of them derived from measured gaps. They were 0.91 and 0.93 eV off (root mean square). Half of the valence offsets were within 0.38 eV, but 19 missed by over 1 eV, and the worst by 3.9 eV. Sorted afterwards, those with a face that is said to be made neutral by a partly filled plane, or with a warning of a field, did no better than predicting no change, and those with a gap of over 6 eV were about 1.2 eV off. The work and the dipole are unchecked. About a fifth of the library was added after this comparison: most of its magnets, ordered alloys and semimetals, every crystal of over 24 atoms, and those with Pr, Nd or a noble gas.", "properties": {"valence offset": {"bar": "missed, with a mean error in a change of 0.92 eV, against a bar of 0.35 and 1.76 for predicting no change", "least_change_taken_as_resolved": "0.95 eV"}, "conduction offset": {"bar": "missed, with a mean error in a change of 0.70 eV, against a bar of 0.35 and 1.42 for predicting no change", "least_change_taken_as_resolved": "0.95 eV"}}}, "known_limit": "Our DFT code often warns that a k-mesh, which is shifted off Γ, lacks the crystal's symmetry. For 107 bulk crystals with that warning, the HSE06 gaps were within 0.1 eV of VASP's. Its effect on the slabs is untested.", "warnings": ["Nothing tests how far the two crystals would react in time, or whether this interface could be grown. Other faces, endings or oxygen contents can give very different values."], "caution": "Some of these results are doubtful; see the notes after them.", "substrate": {"formula": "Ta3N5", "space_group": "Cmcm", "lattice_lengths_A": [3.874, 10.24, 10.272], "face": "(001)", "cells_in_the_ending": 1, "outer_planes_before_relaxing": "TaN, N at 0.6 Å, TaN at 2.0 Å", "on_the_relaxed_bare_face": "each element's outermost atom lies at a depth of 0.0 Å for N and 0.2 Å for Ta", "hse06_gap_eV": 2.24, "r2scan_rvv10_gap_without_spin_orbit_coupling_eV": 1.58, "spin_orbit_coupling_included": true, "bare_ionisation_energy_eV": 5.39, "bare_electron_affinity_eV": 3.15}, "film": {"formula": "MgSc2S4", "space_group": "Fd-3m", "lattice_lengths_A": [10.634, 10.634, 10.634], "face": "(110)", "cells_in_the_ending": 1, "outer_planes_before_relaxing": "ScS₂, Mg₂Sc₂S₄ at 2.0 Å (the cut goes through a plane of Sc₂S₄, and leaves it partly filled, with ScS₂)", "on_the_relaxed_bare_face": "each element's outermost atom lies at a depth of 0.0 Å for S, 0.4 Å for Sc and 1.6 Å for Mg", "note": "The lattice lengths are the unstrained crystal's, and the bare levels the strained film's.", "hse06_gap_eV": 2.61, "r2scan_rvv10_gap_without_spin_orbit_coupling_eV": 1.96, "spin_orbit_coupling_included": false, "bare_ionisation_energy_eV": 6.53, "bare_electron_affinity_eV": 3.92}, "fit": "1 cell of MgSc₂S₄(110) on 4 of Ta₃N₅(001), with [1-10] along [100], in 79.3 Å² and 230 atoms; the film is strained by +3.0% and −3.7% in the plane and +0.9% along its normal", "values": {"valence_offset_eV": -0.58, "conduction_offset_eV": -0.21, "work_of_separation_J_per_m2": 0.93, "shortest_distance_across_A": 2.19, "interface_dipole_eV": 0.56, "alignment": "staggered (type II), with the lower conduction edge in MgSc₂S₄ and the higher valence edge in Ta₃N₅"}, "standard_errors": {}, "definitions": {"valence_offset_eV": "The film's valence edge less the substrate's.", "conduction_offset_eV": "The film's conduction edge less the substrate's.", "work_of_separation_J_per_m2": "The energy to part the interface into two relaxed slabs, with the film still strained.", "shortest_distance_across_A": "The shortest distance between an atom of the substrate and one of the film.", "interface_dipole_eV": "How far joining raises the film's levels against the substrate's, from where a common vacuum level puts them."}, "search": ["the learned potential PET-MAD, with D3's dispersion, relaxed 32 placings, and has a work of separation of 0.96 J/m² for this one", "Ta₃N₅ ends, before relaxing and in one cell of its face, in TaN, N at 0.6 Å, TaN at 2.0 Å", "MgSc₂S₄ ends, before relaxing and in one cell of its face, in ScS₂, Mg₂Sc₂S₄ at 2.0 Å (the cut goes through a plane of Sc₂S₄, and leaves it partly filled, with ScS₂)"], "other_endings": [], "bonding": "shortest distance across 2.19 Å (Sc–N, the film's atom first); contacts within 1.17 times their covalent radii and 0.7 Å of both atoms' shortest: Sc–N 2.5 per nm² at 2.19 Å, S–Ta 2.5 per nm² at 2.40–2.43 Å", "structure": {"cell_A": [[-7.748, 0.0, 0.0], [0.0, -10.24, 0.0], [0.0, 0.0, 60.48]], "symbols": "Ta N N Ta N N N Ta Ta N N Ta N N N Ta Ta N N Ta N N N Ta Ta N N Ta N N N Ta Ta N N Ta N N N Ta Ta N N Ta N N N Ta Ta N N Ta N N N Ta Ta N N Ta N N N Ta Ta N N Ta N N N Ta Ta N N Ta N N N Ta Ta N N Ta N N N Ta Ta N N Ta N N N Ta Ta N N Ta N N N Ta Ta N N Ta N N N Ta Ta N N Ta N N N Ta Ta N N Ta N N N Ta Ta N N Ta N N N Ta Ta N N Ta N N N Ta Ta N N Ta N N N Ta Ta N N Ta N N N Ta S Sc S Mg Mg Sc Sc S S S S S S Sc Sc S S Mg Mg Sc Sc S S S S S S Sc Sc S S Mg Mg Sc Sc S S S S S S Sc Sc S S Mg Mg Sc Sc S S S S S S Sc Sc S S Mg Mg Sc Sc S S S S S Sc S", "substrate_atoms": 160, "positions_from_the_learned_potential_A": [[-1.94, -3.66, 7.86], [-3.88, -3.1, 7.59], [-3.88, -0.3, 8.31], [-3.87, -1.88, 9.42], [-1.94, -2.61, 9.53], [-3.87, -0.46, 10.93], [-3.87, -3.13, 11.33], [-1.93, -3.74, 11.53], [-3.87, -1.37, 12.74], [-1.94, -1.96, 12.88], [-1.94, -4.64, 13.35], [-1.94, -3.1, 14.69], [-3.87, -2.43, 14.69], [-1.94, -4.64, 16.03], [-1.94, -1.96, 16.5], [-3.87, -1.37, 16.64], [-1.94, -3.75, 17.88], [-3.87, -3.16, 18.02], [-3.87, -0.48, 18.48], [-3.87, -2.02, 19.83], [-1.94, -2.69, 19.83], [-3.87, -0.48, 21.17], [-3.87, -3.16, 21.64], [-1.94, -3.75, 21.78], [-3.87, -1.37, 23.01], [-1.94, -1.96, 23.15], [-1.94, -4.64, 23.62], [-1.94, -3.1, 24.96], [-3.87, -2.43, 24.96], [-1.94, -4.64, 26.31], [-1.94, -1.96, 26.77], [-3.87, -1.37, 26.91], [-1.94, -3.73, 28.13], [-3.87, -3.14, 28.29], [-3.89, -0.46, 28.73], [-3.86, -1.93, 30.22], [-1.95, -2.63, 30.11], [-3.83, -0.39, 31.38], [-3.93, -3.15, 31.91], [-1.96, -3.72, 31.86], [-0.0, -8.78, 7.86], [-1.94, -8.22, 7.59], [-1.94, -5.42, 8.31], [-1.94, -7.0, 9.42], [-0.0, -7.73, 9.53], [-1.94, -5.58, 10.93], [-1.94, -8.25, 11.33], [-7.75, -8.86, 11.53], [-1.94, -6.49, 12.74], [0.0, -7.08, 12.88], [-7.75, -9.76, 13.35], [-7.75, -8.22, 14.69], [-1.94, -7.55, 14.69], [-7.75, -9.76, 16.03], [0.0, -7.08, 16.5], [-1.94, -6.49, 16.64], [-0.0, -8.87, 17.88], [-1.94, -8.28, 18.02], [-1.94, -5.6, 18.48], [-1.94, -7.14, 19.83], [0.0, -7.81, 19.83], [-1.94, -5.6, 21.17], [-1.94, -8.28, 21.64], [-0.0, -8.87, 21.78], [-1.94, -6.49, 23.01], [0.0, -7.08, 23.15], [-7.75, -9.76, 23.62], [-7.75, -8.22, 24.96], [-1.94, -7.55, 24.96], [-7.75, -9.76, 26.31], [0.0, -7.08, 26.77], [-1.94, -6.49, 26.91], [-7.73, -8.87, 28.13], [-1.94, -8.24, 28.33], [-1.9, -5.57, 28.78], [-1.96, -7.05, 30.19], [-0.01, -7.8, 30.1], [-2.03, -5.56, 31.58], [-1.85, -8.14, 32.1], [-7.74, -8.85, 31.77], [-5.81, -3.66, 7.86], [-0.0, -3.1, 7.59], [-0.0, -0.3, 8.31], [-0.0, -1.88, 9.42], [-5.81, -2.61, 9.53], [-7.75, -0.46, 10.93], [-0.0, -3.13, 11.33], [-5.81, -3.74, 11.53], [0.0, -1.37, 12.74], [-5.81, -1.96, 12.88], [-5.81, -4.64, 13.35], [-5.81, -3.1, 14.69], [0.0, -2.43, 14.69], [-5.81, -4.64, 16.03], [-5.81, -1.96, 16.5], [0.0, -1.37, 16.64], [-5.81, -3.75, 17.88], [0.0, -3.16, 18.02], [-0.0, -0.48, 18.48], [-0.0, -2.02, 19.83], [-5.81, -2.69, 19.83], [-0.0, -0.48, 21.17], [0.0, -3.16, 21.64], [-5.81, -3.75, 21.78], [0.0, -1.37, 23.01], [-5.81, -1.96, 23.15], [-5.81, -4.64, 23.62], [-5.81, -3.1, 24.96], [0.0, -2.43, 24.96], [-5.81, -4.64, 26.31], [-5.81, -1.96, 26.77], [0.0, -1.37, 26.91], [-5.81, -3.75, 28.12], [-0.01, -3.14, 28.29], [-7.72, -0.46, 28.72], [-0.03, -1.93, 30.22], [-5.83, -2.66, 30.06], [-0.1, -0.37, 31.34], [-7.73, -3.17, 31.95], [-5.82, -3.72, 31.72], [-3.88, -8.78, 7.86], [-5.81, -8.22, 7.59], [-5.81, -5.42, 8.31], [-5.81, -7.0, 9.42], [-3.87, -7.73, 9.53], [-5.81, -5.58, 10.93], [-5.81, -8.25, 11.33], [-3.87, -8.86, 11.53], [-5.81, -6.49, 12.74], [-3.87, -7.08, 12.88], [-3.87, -9.76, 13.35], [-3.87, -8.22, 14.69], [-5.81, -7.55, 14.69], [-3.87, -9.76, 16.03], [-3.87, -7.08, 16.5], [-5.81, -6.49, 16.64], [-3.87, -8.87, 17.88], [-5.81, -8.28, 18.02], [-5.81, -5.6, 18.48], [-5.81, -7.14, 19.83], [-3.87, -7.81, 19.83], [-5.81, -5.6, 21.17], [-5.81, -8.28, 21.64], [-3.87, -8.87, 21.78], [-5.81, -6.49, 23.01], [-3.87, -7.08, 23.15], [-3.87, -9.76, 23.62], [-3.87, -8.22, 24.96], [-5.81, -7.55, 24.96], [-3.87, -9.76, 26.31], [-3.87, -7.08, 26.77], [-5.81, -6.49, 26.91], [-3.88, -8.87, 28.13], [-5.8, -8.27, 28.31], [-5.82, -5.59, 28.73], [-5.78, -7.05, 30.24], [-3.85, -7.75, 30.18], [-5.8, -5.53, 31.38], [-5.84, -8.34, 31.98], [-3.91, -8.91, 31.93], [-2.02, -8.86, 52.89], [-2.04, -6.64, 52.27], [-2.04, -4.09, 52.41], [-2.04, -0.04, 50.95], [-5.91, -7.6, 50.37], [-0.3, -3.77, 50.59], [-3.78, -3.77, 50.59], [-3.89, -6.41, 50.64], [-4.1, -1.37, 50.68], [-0.19, -6.41, 50.64], [-7.73, -1.38, 50.68], [-2.04, -4.0, 48.85], [-5.91, -3.97, 49.09], [-5.91, -1.4, 48.92], [-2.04, -6.57, 48.72], [-2.04, -9.06, 48.65], [-5.91, -9.1, 48.59], [-5.91, -5.24, 46.89], [-2.04, -2.62, 46.89], [-3.98, -9.05, 46.89], [-0.1, -9.05, 46.89], [-7.67, -1.36, 46.9], [-0.27, -6.5, 46.89], [-4.15, -1.36, 46.89], [-3.8, -6.5, 46.89], [-5.91, -9.05, 45.15], [-2.04, -9.05, 45.15], [-2.04, -6.49, 45.0], [-5.91, -1.37, 45.0], [-5.91, -3.93, 44.84], [-2.04, -3.93, 44.84], [-2.04, -0.12, 43.1], [-5.91, -7.74, 43.1], [-0.1, -3.93, 43.1], [-3.97, -3.93, 43.1], [-3.8, -6.48, 43.1], [-4.15, -1.38, 43.1], [-0.28, -6.48, 43.1], [-7.67, -1.38, 43.1], [-2.04, -3.93, 41.36], [-5.91, -3.93, 41.36], [-5.91, -1.37, 41.2], [-2.04, -6.49, 41.2], [-2.04, -9.05, 41.05], [-5.91, -9.05, 41.05], [-5.91, -5.28, 39.34], [-2.05, -2.44, 39.47], [-3.99, -9.06, 39.31], [-0.1, -9.04, 39.33], [-7.67, -1.32, 39.33], [-0.27, -6.52, 39.3], [-4.21, -1.35, 39.25], [-3.78, -6.5, 39.28], [-5.94, -8.98, 37.56], [-2.04, -9.06, 37.58], [-2.01, -6.58, 37.39], [-6.04, -1.26, 37.28], [-6.0, -3.88, 37.32], [-1.84, -3.98, 37.58], [-2.28, -0.25, 35.58], [-5.68, -7.74, 35.48], [-0.2, -3.82, 35.75], [-3.8, -3.7, 36.12], [-3.87, -6.12, 35.65], [-4.36, -1.47, 35.45], [-0.2, -6.52, 35.24], [-0.09, -1.37, 35.47], [-2.13, -3.89, 34.23], [-2.19, -6.55, 33.58], [-3.62, -8.76, 34.32]], "relaxed_positions_A": [[-1.94, -3.66, 7.86], [-3.88, -3.1, 7.59], [-3.88, -0.3, 8.31], [-3.87, -1.88, 9.42], [-1.94, -2.61, 9.53], [-3.87, -0.46, 10.93], [-3.87, -3.13, 11.33], [-1.93, -3.74, 11.53], [-3.87, -1.37, 12.74], [-1.94, -1.96, 12.88], [-1.94, -4.64, 13.35], [-1.94, -3.1, 14.69], [-3.87, -2.43, 14.69], [-1.94, -4.64, 16.03], [-1.94, -1.96, 16.5], [-3.87, -1.37, 16.64], [-1.94, -3.75, 17.88], [-3.87, -3.16, 18.02], [-3.87, -0.48, 18.48], [-3.87, -2.02, 19.83], [-1.94, -2.69, 19.83], [-3.87, -0.48, 21.17], [-3.87, -3.16, 21.64], [-1.94, -3.75, 21.78], [-3.87, -1.37, 23.01], [-1.94, -1.96, 23.15], [-1.94, -4.64, 23.62], [-1.94, -3.1, 24.96], [-3.87, -2.43, 24.96], [-1.94, -4.64, 26.31], [-1.94, -1.96, 26.77], [-3.87, -1.37, 26.91], [-1.94, -3.72, 28.12], [-3.88, -3.15, 28.3], [-3.9, -0.47, 28.72], [-3.87, -1.91, 30.2], [-1.95, -2.63, 30.11], [-3.84, -0.41, 31.41], [-3.92, -3.16, 31.89], [-1.96, -3.71, 31.84], [-0.0, -8.78, 7.86], [-1.94, -8.22, 7.59], [-1.94, -5.42, 8.31], [-1.94, -7.0, 9.42], [-0.0, -7.73, 9.53], [-1.94, -5.58, 10.93], [-1.94, -8.25, 11.33], [-7.75, -8.86, 11.53], [-1.94, -6.49, 12.74], [0.0, -7.08, 12.88], [-7.75, -9.76, 13.35], [-7.75, -8.22, 14.69], [-1.94, -7.55, 14.69], [-7.75, -9.76, 16.03], [0.0, -7.08, 16.5], [-1.94, -6.49, 16.64], [0.0, -8.87, 17.88], [-1.94, -8.28, 18.02], [-1.94, -5.6, 18.48], [-1.94, -7.14, 19.83], [0.0, -7.81, 19.83], [-1.94, -5.6, 21.17], [-1.94, -8.28, 21.64], [0.0, -8.87, 21.78], [-1.94, -6.49, 23.01], [0.0, -7.08, 23.15], [-7.75, -9.76, 23.62], [-7.75, -8.22, 24.96], [-1.94, -7.55, 24.96], [-7.75, -9.76, 26.31], [0.0, -7.08, 26.77], [-1.94, -6.49, 26.91], [-7.74, -8.86, 28.12], [-1.94, -8.25, 28.33], [-1.92, -5.57, 28.78], [-1.96, -7.02, 30.17], [-0.01, -7.77, 30.1], [-2.01, -5.57, 31.6], [-1.87, -8.15, 32.09], [-7.75, -8.83, 31.76], [-5.81, -3.66, 7.86], [-0.0, -3.1, 7.59], [-0.0, -0.3, 8.31], [-0.0, -1.88, 9.42], [-5.81, -2.61, 9.53], [-7.75, -0.46, 10.93], [-0.0, -3.13, 11.33], [-5.81, -3.74, 11.53], [0.0, -1.37, 12.74], [-5.81, -1.96, 12.88], [-5.81, -4.64, 13.35], [-5.81, -3.1, 14.69], [0.0, -2.43, 14.69], [-5.81, -4.64, 16.03], [-5.81, -1.96, 16.5], [0.0, -1.37, 16.64], [-5.81, -3.75, 17.88], [0.0, -3.16, 18.02], [0.0, -0.48, 18.48], [0.0, -2.02, 19.83], [-5.81, -2.69, 19.83], [0.0, -0.48, 21.17], [0.0, -3.16, 21.64], [-5.81, -3.75, 21.78], [0.0, -1.37, 23.01], [-5.81, -1.96, 23.15], [-5.81, -4.64, 23.62], [-5.81, -3.1, 24.96], [0.0, -2.43, 24.96], [-5.81, -4.64, 26.31], [-5.81, -1.96, 26.77], [0.0, -1.37, 26.91], [-5.82, -3.73, 28.11], [-0.01, -3.15, 28.3], [-7.72, -0.47, 28.72], [-0.03, -1.9, 30.19], [-5.83, -2.64, 30.07], [-0.09, -0.37, 31.36], [-7.74, -3.17, 31.94], [-5.82, -3.7, 31.72], [-3.88, -8.78, 7.86], [-5.81, -8.22, 7.59], [-5.81, -5.42, 8.31], [-5.81, -7.0, 9.42], [-3.87, -7.73, 9.53], [-5.81, -5.58, 10.93], [-5.81, -8.25, 11.33], [-3.87, -8.86, 11.53], [-5.81, -6.49, 12.74], [-3.87, -7.08, 12.88], [-3.87, -9.76, 13.35], [-3.87, -8.22, 14.69], [-5.81, -7.55, 14.69], [-3.87, -9.76, 16.03], [-3.87, -7.08, 16.5], [-5.81, -6.49, 16.64], [-3.87, -8.87, 17.88], [-5.81, -8.28, 18.02], [-5.81, -5.6, 18.48], [-5.81, -7.14, 19.83], [-3.87, -7.81, 19.83], [-5.81, -5.6, 21.17], [-5.81, -8.28, 21.64], [-3.87, -8.87, 21.78], [-5.81, -6.49, 23.01], [-3.87, -7.08, 23.15], [-3.87, -9.76, 23.62], [-3.87, -8.22, 24.96], [-5.81, -7.55, 24.96], [-3.87, -9.76, 26.31], [-3.87, -7.08, 26.77], [-5.81, -6.49, 26.91], [-3.88, -8.86, 28.13], [-5.8, -8.27, 28.31], [-5.82, -5.6, 28.73], [-5.78, -7.02, 30.2], [-3.85, -7.76, 30.17], [-5.8, -5.52, 31.4], [-5.83, -8.34, 31.96], [-3.91, -8.9, 31.9], [-2.01, -8.84, 52.91], [-2.03, -6.62, 52.29], [-2.03, -4.07, 52.43], [-2.03, -0.02, 50.97], [-5.9, -7.58, 50.39], [-0.29, -3.75, 50.61], [-3.77, -3.75, 50.61], [-3.88, -6.39, 50.67], [-4.09, -1.35, 50.7], [-0.18, -6.39, 50.66], [-7.72, -1.36, 50.7], [-2.03, -3.98, 48.87], [-5.9, -3.94, 49.11], [-5.9, -1.38, 48.94], [-2.03, -6.55, 48.74], [-2.03, -9.04, 48.68], [-5.9, -9.07, 48.61], [-5.9, -5.21, 46.92], [-2.03, -2.59, 46.92], [-3.97, -9.03, 46.92], [-0.09, -9.02, 46.92], [-7.66, -1.33, 46.92], [-0.26, -6.47, 46.91], [-4.14, -1.34, 46.91], [-3.79, -6.48, 46.92], [-5.9, -9.03, 45.17], [-2.03, -9.02, 45.18], [-2.03, -6.47, 45.02], [-5.9, -1.35, 45.02], [-5.9, -3.9, 44.86], [-2.03, -3.91, 44.86], [-2.03, -0.09, 43.12], [-5.9, -7.71, 43.12], [-0.09, -3.91, 43.12], [-3.96, -3.9, 43.12], [-3.79, -6.45, 43.12], [-4.14, -1.35, 43.12], [-0.27, -6.46, 43.12], [-7.66, -1.36, 43.12], [-2.03, -3.91, 41.38], [-5.9, -3.9, 41.38], [-5.9, -1.35, 41.23], [-2.03, -6.47, 41.22], [-2.03, -9.02, 41.07], [-5.9, -9.03, 41.07], [-5.9, -5.25, 39.34], [-2.04, -2.41, 39.49], [-3.98, -9.03, 39.32], [-0.09, -9.02, 39.34], [-7.66, -1.3, 39.36], [-0.26, -6.49, 39.32], [-4.2, -1.33, 39.26], [-3.77, -6.47, 39.31], [-5.93, -8.95, 37.58], [-2.04, -9.04, 37.6], [-2.0, -6.55, 37.4], [-6.05, -1.24, 37.28], [-6.01, -3.85, 37.33], [-1.81, -3.96, 37.6], [-2.33, -0.2, 35.56], [-5.67, -7.71, 35.47], [-0.2, -3.8, 35.72], [-3.78, -3.66, 36.16], [-3.86, -6.07, 35.7], [-4.39, -1.46, 35.44], [-0.18, -6.49, 35.25], [-0.13, -1.33, 35.52], [-2.15, -3.86, 34.23], [-2.19, -6.55, 33.55], [-3.65, -8.71, 34.31]], "largest_force_eV_per_A": 0.009}, "notes_on_the_results": {"warnings": ["MgSc₂S₄'s bare levels, and so the dipole, are those of its partly filled plane, and may be far from a real surface's. So may the line-up, where the crystals hardly bond.", "The joined cell has rearranged, moving an atom of S in MgSc₂S₄ by 1.9 Å, and another search could end elsewhere.", "Alone, the slab of MgSc₂S₄ has rearranged, moving an atom of Mg by 2.0 Å. Its bare levels are that slab's, and the work is measured against it."]}, "run_times": ["structure search with the learned potential PET-MAD and D3 (230 atoms): 573 s on 16 vCPUs (AMD EPYC).", "r²SCAN+rVV10 potentials and edges of a bulk crystal in our DFT code, 2 runs (14 to 16 atoms): 6 to 10 s each on 16 vCPUs (AMD EPYC).", "HSE06 band edges of a bulk crystal in our DFT code, 2 runs (14 to 16 atoms): 12 to 13 s each on 16 vCPUs (AMD EPYC).", "r²SCAN+rVV10 relaxation of a slab in our DFT code, 3 runs (70 to 230 atoms): 72 to 1,992 s each on 16 vCPUs (AMD EPYC, Intel Xeon).", "r²SCAN+rVV10 single point of a slab in our DFT code, 3 runs (70 to 230 atoms): 55 to 364 s each on 16 vCPUs (AMD EPYC, Intel Xeon)."]}